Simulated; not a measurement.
{"series": "Adsorption of oxidants on fluorinated rutile TiO₂(110), with 5.2 terminal F and 5.2 bridging F per nm²", "what_changes": "the oxidant", "about": "These values are gathered from the members' own records, and the series may have further members that aren't given here. A pair of members is compared in the methods that have both. The methods disagree on it if two put it in opposite orders, each by more than any stated margin, and it's otherwise too close to tell if one is within that margin. Signs are counted likewise. A percentage is null where the mean size is within the margin. Agreement between methods doesn't show that they're right.", "quantities": [{"quantity": "adsorption energy, in eV", "methods_and_checks": ["Plane-wave PAW DFT, with one adsorbate in a periodic slab's cell. A learned potential proposed the poses, r²SCAN+rVV10 relaxed the best, and the other functionals took its lowest structure, which they relaxed again on metals and left as it was elsewhere, so another form may be lower in them. Each value is for the lowest structure found in which the adsorbate stays whole, counted from the clean slab and the free adsorbate, and is negative for binding. A member that reacted in every start, or in effect in its lowest structure, is missing. Reactions weren't searched for and no barrier was calculated, so a member with no remark on a lower product may be only metastable too. Members can also differ in their cell, as each one's coverage shows, and unlike surfaces in their slab's thickness and in how fully they're ended."], "members": [{"member": "H2O", "note": "0.9 per nm²; O bonded to the surface's Ti at 2.19 Å, hydrogen-bonded; counted from a metastable form of the clean slab; its class is unchecked against measurements", "r²SCAN+rVV10": -0.57, "rev-vdW-DF2": -0.4, "RPBE-D3": -0.23, "HSE06-D3": -0.43, "ωB97M-V": -0.48}, {"member": "H2O2", "note": "0.9 per nm²; O bonded to the surface's Ti at 2.32 Å, hydrogen-bonded; counted from a metastable form of the clean slab; its class is unchecked against measurements", "r²SCAN+rVV10": -0.52, "rev-vdW-DF2": -0.36, "RPBE-D3": -0.14, "HSE06-D3": -0.33, "ωB97M-V": -0.34}, {"member": "O2", "note": "0.9 per nm²; no bond to the surface; counted from a metastable form of the clean slab; its class is unchecked against measurements", "r²SCAN+rVV10": -0.13, "rev-vdW-DF2": -0.08, "RPBE-D3": -0.08, "HSE06-D3": -0.1, "ωB97M-V": -0.11}, {"member": "O3", "note": "0.9 per nm²; no bond to the surface; counted from a metastable form of the clean slab; its class is unchecked against measurements", "r²SCAN+rVV10": -0.25, "rev-vdW-DF2": -0.16, "RPBE-D3": -0.12, "HSE06-D3": -0.18, "ωB97M-V": -0.22}, {"member": "N2O", "note": "0.9 per nm²; no bond to the surface; counted from a metastable form of the clean slab; its class is unchecked against measurements", "r²SCAN+rVV10": -0.23, "rev-vdW-DF2": -0.15, "RPBE-D3": -0.16, "HSE06-D3": -0.22, "ωB97M-V": -0.23}], "agreement": {"margin": 0.05, "all methods": {"on_each_member's_sign": {"agree": 5, "disagree": 0}, "on_each_pair's_order": {"agree": 5, "disagree": 0, "too_close_to_tell": 5}}, "rev-vdW-DF2 against r²SCAN+rVV10": {"on_each_member's_sign": {"agree": 5, "disagree": 0}, "on_each_pair's_order": {"agree": 8, "disagree": 0, "too_close_to_tell": 2}, "mean_difference": 0.11, "mean_absolute_difference_as_percent_of_the_mean_size": 32.4, "mean_absolute_difference_in_changes_between_members_as_percent_of_their_mean_size": 27.4}, "RPBE-D3 against r²SCAN+rVV10": {"on_each_member's_sign": {"agree": 5, "disagree": 0}, "on_each_pair's_order": {"agree": 5, "disagree": 0, "too_close_to_tell": 5}, "mean_difference": 0.194, "mean_absolute_difference_as_percent_of_the_mean_size": 57.1, "mean_absolute_difference_in_changes_between_members_as_percent_of_their_mean_size": 79.5}, "HSE06-D3 against r²SCAN+rVV10": {"on_each_member's_sign": {"agree": 5, "disagree": 0}, "on_each_pair's_order": {"agree": 8, "disagree": 0, "too_close_to_tell": 2}, "mean_difference": 0.088, "mean_absolute_difference_as_percent_of_the_mean_size": 25.9, "mean_absolute_difference_in_changes_between_members_as_percent_of_their_mean_size": 40.2}, "ωB97M-V against r²SCAN+rVV10": {"on_each_member's_sign": {"agree": 5, "disagree": 0}, "on_each_pair's_order": {"agree": 8, "disagree": 0, "too_close_to_tell": 2}, "mean_difference": 0.064, "mean_absolute_difference_as_percent_of_the_mean_size": 18.8, "mean_absolute_difference_in_changes_between_members_as_percent_of_their_mean_size": 36.8}}}]}